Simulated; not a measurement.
{"formula": "K2NaScAs2", "space_group": "Ibam", "property": "effective masses", "method": {"name": "r²SCAN+rVV10 without spin–orbit coupling or phonons, as the bare bands' conductivity masses, averaged over each edge's carriers at 300 K", "program": "The DFT code and BoltzTraP2 26.3.1", "known_error": "In our tests against HSE06 with spin–orbit coupling, r²SCAN's mean masses were 8% off for the electrons of 12 semiconductors and 13% off for the holes of nine, which were mostly too light."}, "notes": ["A carrier's mass is the harmonic mean over directions.", "The distance to the next band is the least at one k-point, among the states within 0.1 eV of the edge.", "Values are capped at 50 mₑ. A heavier mass is only rough, and the interpolation's noise can make it far too light.", "Coordinates of k are in the reciprocal axes of the conventional cell.", "The remaining notes are on the crystal's structure and ground state.", "The gap in r²SCAN+rVV10 is typically 20 to 30% too narrow, by our tests."], "structure": {"cell": {"a": 6.841, "b": 14.99, "c": 6.766}, "sites": [["K", "8j", 0.2197, 0.18, 0], ["Na", "4a", 0, 0, 0.25], ["Sc", "4b", 0.5, 0, 0.25], ["As", "8j", 0.2139, 0.4032, 0]], "relaxed_in": "r²SCAN+rVV10", "starting_structure": "a guess, made by putting other elements into another crystal's structure, and relaxing or resizing it with learned potentials"}, "values": {"electron_mass_mₑ": 1.6, "electron_masses_by_direction_mₑ": {"along c": 1.2, "along b": 1.6, "along a": 2.3}, "electron_density_of_states_mass_mₑ": 1.7, "effective_density_of_conduction_states_at_300_K_per_cm3": 5.5e+19, "conduction_bottom_at": "zone-boundary point k = (0, 1, 0)", "distance_to_the_next_conduction_band_eV": 0.01, "hole_mass_mₑ": 1.1, "hole_masses_by_direction_mₑ": {"along c": 0.59, "along a": 1.1, "along b": "over 50"}, "hole_density_of_states_mass_mₑ": 2.3, "effective_density_of_valence_states_at_300_K_per_cm3": 9e+19, "valence_top_at": "near k = (0.5, 0, 0)", "distance_to_the_next_valence_band_eV": 0.66}, "ground_state": {"method": "r²SCAN+rVV10", "program": "dft", "energy_above_hull_meV_per_atom": 0, "magnetic_order": "none"}, "notes_on_the_results": {"notes": ["Holes, whose edge lies at a point near k = (0.5, 0, 0): 0.59 mₑ along c, 1.08 along a and 52 along b, with a harmonic mean of 1.14. Their density-of-states mass, with all bands and valleys, is 2.34 mₑ. At the edge's own wavevector, the next band lies 0.80 eV lower. Among the states within 0.1 eV of the edge, that vertical distance falls to about 0.66 eV."]}, "run_times": {"this_property": ["r²SCAN+rVV10 single point with band energies, 5 runs (12 atoms, 32 k-points): from 8 s (bands at 32 k-points) to 33 s (bands at 320 k-points) on 16 vCPUs (Intel Xeon), summing to 90 s.", "r²SCAN+rVV10 single point with band energies (12 atoms, 32 k-points, bands at 1 k-point): 5 s on 4 vCPUs (AMD EPYC).", "BoltzTraP2, band interpolation and Boltzmann transport (12 atoms, 5 bands, 405 irreducible k-points): 3 s on 4 vCPUs (AMD EPYC).", "Together these used 25 vCPU-minutes."]}}